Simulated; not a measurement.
{"property": "cleavage with guests", "host": "Cu", "host_structure": "fcc", "plane": "(1 0 0)", "guest": "Hf on Cu sites", "coverage": "3.92 per nm², which is 1 in 4 of the plane's own cells", "series": ["The cleavage of fcc Cu on (1 0 0), with guests on Cu sites, 1 in 4 cells", "The cleavage of fcc Cu on (1 0 0), with Hf on Cu sites"], "definition": "The guests lie in an ordered sheet at the cut. The work of separation is the energy to part the crystal at a cut, per unit area, and so is the sum of the two new faces' energies. The rigid one moves the two sides apart with no atom relaxed, and the traction is its slope with the opening. The relaxed work's change for each guest is the guest's energy on the new face less that in the crystal, which is the segregation energy in Rice and Wang's theory of embrittlement. A negative one weakens the crystal. The number of guests is fixed, as in a fast fracture, and every cell is neutral. The relaxed work takes them from their lowest form in the crystal to their lowest on a face, and the rigid one parts the crystal as it has relaxed around them. The rigid values are those of one cut. The cut one layer further along, or one that leaves the guests on the other half, can be weaker. Other defects of the same atoms in the crystal, such as an interstitial guest beside a vacancy, weren't searched, and may be lower. The z axis is the plane's normal, so a slab's upper face is (1 0 0).", "method": "r²SCAN in VASP 6.6.1 (a patched build), on 32 sites that are 14.3 Å thick, in a cell of 5.05 × 5.05 Å, with about 12.5 Å of vacuum once they're apart. The learned potential PET-MAD ranked the plane's cuts, of which r²SCAN's lowest was taken, and searched the clean faces for a reconstruction in this cell. It then relaxed the guest from the faces' outermost Cu sites, and from each sort of Cu site in the crystal, in 22 relaxations. r²SCAN relaxed the lowest forms, and every value and structure here is DFT's. In the crystal the plane's lattice and the cell's lean were held, and its height relaxed on the coarser mesh, so the traction at no opening isn't quite zero. Moments were tried with the guest in the crystal and on a face. Proposed forms in which a layer peels off, or a whole dense plane of a clean face slides onto other sites, were left out, since in a metastable crystal they begin another phase. The slab's middle, with 8 of its atoms, was held as in the crystal. The rest was relaxed on 36 k-points, and the energy is on 121 k-points, with Methfessel–Paxton smearing of 0.3 eV and, where its faces differ, a dipole correction. A relaxation had that only if the slab has a gap and its two vacuum levels differ by over 1 eV. The closed cell has the same points in the plane, and its cut was opened by lengthening its third vector, with fewer points along that as it opens, which can move the curve's tail by up to 3% of the work. All values are from plane waves to 600 eV and the PAW datasets Cu_GW and Hf_sv_GW. Stresses were corrected for the basis's Pulay stress. The clean cells were run without spin. PBEsol, RPBE and r²SCAN+rVV10 repeated the key energies, and the traction at r²SCAN's peak, as single points on its structures, strained to their own lattices, but for r²SCAN+rVV10, which is on r²SCAN's. The other functionals had the starting moments of r²SCAN's magnetic states, and tried no others. Bader's charges are from critic2. Neighbours are listed out to 3.08 Å, or to 1.22 times the nearest one's distance if that is more, and gaps are those on the k-mesh. There is no spin–orbit coupling, zero-point motion or temperature.", "known_errors": "On the cases calculated so far, the main method missed its check against published measurements, most of them taken from abstracts or at second hand: against solutes' measured enthalpies of segregation to elements' surfaces, the sign was right in 63 of 69. The size was off by 85% (0.33 eV) at the median of 30, and typically 1.7 times the measured one, and the order was right in 87% of the pairs whose measurements differ by over 30%. In a few tests, a finer k-mesh, a thicker slab or single points in a second code, our DFT code, moved a guest's change in the relaxed work by about 0.01 eV, or under 1% of its cell's work. A harder search of 9 random cases moved none by over 0.01 eV. Those forms are included, but a face, or a guest on a site, may have a lower one too. The changes in the rigid work and the traction depend far more on the guest's form, and on how it lies to the cut: with N in AlN, two equally low forms give the first as 0.0 and −1.0 eV. ", "change_in_the_relaxed_work_eV_per_guest": {"r2SCAN": -0.07, "PBEsol": -0.06, "RPBE": 0.25, "r2SCAN+rVV10": -0.12}, "agreement_on_that_change": "The methods disagree on the sign. They span 0.37 eV, or 296% of their mean size.", "change_in_the_relaxed_work_percent": {"r2SCAN": -1.3, "PBEsol": -1.1, "RPBE": 5.9, "r2SCAN+rVV10": -1.8}, "change_in_the_rigid_work_eV_per_guest": {"r2SCAN": 0.29, "PBEsol": 0.26, "RPBE": 0.47, "r2SCAN+rVV10": 0.27}, "change_in_the_peak_traction_percent": {"r2SCAN": 1.3, "PBEsol": 0.0, "RPBE": 4.3, "r2SCAN+rVV10": 1.1}, "agreement_on_the_traction's_change": "A method is within 1.5 percentage points of zero, so the sign is unsure. The methods span 4.3 percentage points, or 257% of their mean size.", "relaxed_work_of_separation_J_per_m2": {"with_guests": {"r2SCAN": 3.44, "PBEsol": 3.6, "RPBE": 2.63, "r2SCAN+rVV10": 4.0}, "clean": {"r2SCAN": 3.48, "PBEsol": 3.64, "RPBE": 2.49, "r2SCAN+rVV10": 4.07}}, "peak_traction_GPa": {"with_guests": {"r2SCAN": 23.8, "PBEsol": 24.9, "RPBE": 19.0, "r2SCAN+rVV10": 25.5}, "clean": {"r2SCAN": 23.5, "PBEsol": 24.9, "RPBE": 18.2, "r2SCAN+rVV10": 25.2}}, "cut": {"bonds_broken_in_the_cell": "16 Cu–Cu of 2.53 Å", "outermost_atoms": "4 Cu on both faces", "gap_between_its_atomic_planes_ang": 1.79}, "perfect_crystal_r2SCAN": {"space_group": "Fm-3m (225)", "conventional_cell_to_which_the_indices_refer": {"a_ang": 3.573}, "atoms": [{"element": "Cu", "neighbours_ang": "12 Cu at 2.527", "bader_charge_e": 0.0}]}, "guest_in_the_crystal_r2SCAN": {"distance_from_the_cut's_middle_ang": 0.96, "neighbours_ang": "4 Cu at 2.527, 8 Cu at 2.655", "bader_charge_e": 1.48, "expansion_along_the_normal_ang": 0.34, "starts_on_the_coarser_mesh": [{"start": "one of the search's", "ended": "as the one given"}], "structure": {"cell_ang": [[5.053, 0.0, 0.0], [0.0, 5.053, 0.0], [0.0, 0.0, 14.634]], "atoms_ang": ["Cu 1.292 1.292 1.012", "Cu 2.527 2.527 2.872", "Cu 3.796 3.796 4.612", "Cu 5.053 5.053 6.402", "Cu 6.311 6.311 8.192", "Cu 7.580 7.580 9.932", "Cu 8.815 8.815 11.792", "Cu 1.292 3.762 1.012", "Cu 2.527 5.053 2.815", "Cu 3.796 6.311 4.612", "Cu 5.053 7.580 6.402", "Cu 6.311 8.850 8.192", "Cu 7.580 10.107 9.989", "Cu 8.815 11.399 11.792", "Cu 10.107 12.634 13.719", "Cu 3.762 1.292 1.012", "Cu 5.053 2.527 2.815", "Cu 6.311 3.796 4.612", "Cu 7.580 5.053 6.402", "Cu 8.850 6.311 8.192", "Cu 10.107 7.580 9.989", "Cu 11.399 8.815 11.792", "Cu 12.634 10.107 13.719", "Cu 3.762 3.762 1.012", "Cu 5.053 5.053 2.781", "Cu 6.311 6.311 4.612", "Cu 7.580 7.580 6.402", "Cu 8.850 8.850 8.192", "Cu 10.107 10.107 10.024", "Cu 11.399 11.399 11.792", "Cu 12.634 12.634 13.719", "Hf 10.107 10.107 13.719"]}}, "guest_on_a_face_r2SCAN": {"face": "upper", "height_over_the_host's_outermost_atom_ang": 0.3, "neighbours_ang": "4 Cu at 2.567, 1 Cu at 2.782, 2 Cu at 2.796, 1 Cu at 2.813", "bader_charge_e": 1.41, "work_function_eV": {"upper_face": 3.85, "lower_face": 4.53}, "starts_on_the_coarser_mesh": [{"start": "one of the search's", "ended": "as the one given"}], "structure": {"cell_ang": [[5.053, 0.0, 0.0], [0.0, 5.053, 0.0], [0.0, 0.0, 25.0]], "atoms_ang": ["Cu 1.264 1.264 6.297", "Cu 2.527 2.527 8.028", "Cu 3.792 3.792 9.821", "Cu 5.053 5.053 11.610", "Cu 6.317 6.317 13.397", "Cu 7.580 7.580 15.166", "Cu 8.846 8.846 16.976", "Cu 1.264 3.790 6.298", "Cu 2.527 5.054 8.027", "Cu 3.792 6.315 9.821", "Cu 5.053 7.580 11.610", "Cu 6.317 8.844 13.397", "Cu 7.580 10.107 15.185", "Cu 8.849 11.365 16.979", "Cu 10.095 12.645 18.681", "Cu 3.790 1.264 6.298", "Cu 5.053 2.527 8.027", "Cu 6.315 3.792 9.821", "Cu 7.580 5.053 11.610", "Cu 8.843 6.317 13.397", "Cu 10.107 7.580 15.185", "Cu 11.365 8.849 16.979", "Cu 12.645 10.096 18.681", "Cu 3.789 3.790 6.298", "Cu 5.054 5.054 8.023", "Cu 6.315 6.315 9.821", "Cu 7.580 7.580 11.610", "Cu 8.843 8.844 13.397", "Cu 10.107 10.107 15.186", "Cu 11.367 11.367 16.981", "Cu 12.623 12.623 18.837", "Hf 10.121 10.121 19.135"]}}, "clean_slab_r2SCAN": {"work_function_eV": 4.56, "largest_move_from_the_crystal's_sites_ang": 0.03}, "rigid_opening_with_guests_r2SCAN": {"columns": ["opening_ang", "energy_J_per_m2", "traction_GPa"], "rows": ["0 | 0.0 | 0.28", "0.25 | 0.253 | 17.5", "0.45 | 0.667 | 22.8", "0.61 | 1.044 | 23.8", "0.65 | 1.139 | 23.8", "0.9 | 1.712 | 21.8", "1.4 | 2.602 | 13.9", "2.2 | 3.322 | 5.16", "apart | 3.696 | –"]}, "rigid_opening_clean_r2SCAN": {"columns": ["opening_ang", "energy_J_per_m2", "traction_GPa"], "rows": ["0 | 0.0 | 0.1", "0.25 | 0.249 | 17.7", "0.45 | 0.664 | 22.7", "0.58 | 0.967 | 23.5", "0.65 | 1.13 | 23.3", "0.9 | 1.684 | 20.7", "1.4 | 2.515 | 12.8", "2.2 | 3.167 | 4.8", "apart | 3.513 | –"]}, "run_times": ["r²SCAN relaxation of the crystal, in VASP (1 atoms): 227 s on 16 vCPUs (AMD EPYC).", "a search of cuts and their faces on the learned potential PET-MAD (8 atoms): 60 s on 16 vCPUs (AMD EPYC).", "r²SCAN relaxation of a slab, in VASP (8 atoms): 139 s on 16 vCPUs (AMD EPYC).", "r²SCAN relaxation of a slab, from a shake, in VASP (8 atoms): 301 s on 16 vCPUs (AMD EPYC).", "a search of faces in a wider cell on the learned potential PET-MAD (32 atoms): 388 s on 16 vCPUs (AMD EPYC).", "r²SCAN relaxation of a slab, in VASP, 2 runs (32 atoms): 620 to 767 s each on 32 vCPUs (AMD EPYC, Intel Xeon).", "r²SCAN relaxation of a slab, from a shake, in VASP (32 atoms): 2,096 s on 32 vCPUs (AMD EPYC).", "a search of a guest's sites on the learned potential PET-MAD (32 atoms): 108 s on 16 vCPUs (Intel Xeon).", "r²SCAN single point of the closed cell, in VASP, 3 runs (32 atoms): 682 to 734 s each on 32 vCPUs (AMD EPYC).", "r²SCAN single point of a slab, in VASP, 4 runs (32 atoms): 613 to 4,139 s each on 32 vCPUs (AMD EPYC, Intel Xeon).", "r²SCAN single point of a partly opened cut, in VASP, 14 runs (32 atoms): 427 to 800 s each on 32 vCPUs (AMD EPYC, Intel Xeon).", "PBEsol relaxation of the crystal, in VASP (1 atoms): 38 s on 16 vCPUs (AMD EPYC).", "PBEsol single point of the closed cell, in VASP, 2 runs (32 atoms): 462 to 482 s each on 32 vCPUs (AMD EPYC).", "PBEsol single point of a slab, in VASP, 4 runs (32 atoms): 492 to 1,799 s each on 32 vCPUs (AMD EPYC).", "PBEsol single point of a partly opened cut, in VASP, 2 runs (32 atoms): 403 to 432 s each on 32 vCPUs (AMD EPYC).", "RPBE relaxation of the crystal, in VASP (1 atoms): 43 s on 16 vCPUs (AMD EPYC).", "RPBE single point of the closed cell, in VASP, 2 runs (32 atoms): 410 to 1,136 s each on 32 vCPUs (AMD EPYC, Intel Xeon).", "RPBE single point of a slab, in VASP, 4 runs (32 atoms): 596 to 1,129 s each on 32 vCPUs (AMD EPYC).", "RPBE single point of a partly opened cut, in VASP, 2 runs (32 atoms): 307 to 513 s each on 32 vCPUs (AMD EPYC, Intel Xeon).", "r²SCAN+rVV10 single point of the closed cell, in VASP, 2 runs (32 atoms): 729 to 829 s each on 32 vCPUs (AMD EPYC).", "r²SCAN+rVV10 single point of a slab, in VASP, 4 runs (32 atoms): 971 to 1,787 s each on 32 vCPUs (AMD EPYC, Intel Xeon).", "r²SCAN+rVV10 single point of a partly opened cut, in VASP, 2 runs (32 atoms): 676 to 972 s each on 32 vCPUs (AMD EPYC).", "r²SCAN trial of moments, in VASP, 2 runs (32 atoms): 911 to 1,458 s each on 32 vCPUs (AMD EPYC).", "r²SCAN relaxation of the crystal with its guest, in VASP (32 atoms): 1,429 s on 32 vCPUs (AMD EPYC)."]}